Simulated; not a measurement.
{"series": "Crystals of Cl and Mo", "what_changes": "the composition, and with it the structure", "about": "These values are gathered from the members' own records, and the series may have further members that aren't given here. A pair of members is compared in the methods that have both. The methods disagree on it if two put it in opposite orders, each by more than any stated margin, and it's otherwise too close to tell if one is within that margin. Signs are counted likewise. A percentage is null where the mean size is within the margin. Agreement between methods doesn't show that they're right.", "quantities": [{"quantity": "the static energy of formation from the elements, in eV an atom", "methods_and_checks": ["Plane-wave PAW DFT, with no Hubbard U or spin–orbit coupling. rev-vdW-DF2 made the structures, and the other functionals are single points on those. Each energy had a search for lower electronic states, and is extrapolated to no smearing. optB88-vdW is close kin to rev-vdW-DF2, so their agreement shows little, and RPBE has no dispersion, which leaves layered and molecular crystals strained or unbound. Cl is counted from the free molecule. This sort of solid hasn't been checked against measurements here."], "members": [{"member": "MoCl5 in P-1 (2)", "rev-vdW-DF2": -0.991, "r²SCAN+rVV10": -1.101, "optB88-vdW": -1.075, "RPBE": -0.738}, {"member": "MoCl4 in P-31m (162)", "rev-vdW-DF2": -0.998, "r²SCAN+rVV10": -1.11, "optB88-vdW": -1.075, "RPBE": -0.715}, {"member": "MoCl3 in C2/c (15)", "rev-vdW-DF2": -1.062, "r²SCAN+rVV10": -1.255, "optB88-vdW": -1.149, "RPBE": -0.806}, {"member": "MoCl2 in Cmce (64)", "rev-vdW-DF2": -1.078, "r²SCAN+rVV10": -1.199, "optB88-vdW": -1.141, "RPBE": -0.901}], "agreement": {"margin": 0.01, "all methods": {"on_each_member's_sign": {"agree": 4, "disagree": 0}, "on_each_pair's_order": {"agree": 4, "disagree": 1, "too_close_to_tell": 1}}, "r²SCAN+rVV10 against rev-vdW-DF2": {"on_each_member's_sign": {"agree": 4, "disagree": 0}, "on_each_pair's_order": {"agree": 4, "disagree": 1, "too_close_to_tell": 1}, "mean_difference": -0.134, "mean_absolute_difference_as_percent_of_the_mean_size": 13.0, "mean_absolute_difference_in_changes_between_members_as_percent_of_their_mean_size": 79.4}, "optB88-vdW against rev-vdW-DF2": {"on_each_member's_sign": {"agree": 4, "disagree": 0}, "on_each_pair's_order": {"agree": 4, "disagree": 0, "too_close_to_tell": 2}, "mean_difference": -0.0777, "mean_absolute_difference_as_percent_of_the_mean_size": 7.5, "mean_absolute_difference_in_changes_between_members_as_percent_of_their_mean_size": 24.3}, "RPBE against rev-vdW-DF2": {"on_each_member's_sign": {"agree": 4, "disagree": 0}, "on_each_pair's_order": {"agree": 5, "disagree": 0, "too_close_to_tell": 1}, "mean_difference": 0.242, "mean_absolute_difference_as_percent_of_the_mean_size": 23.5, "mean_absolute_difference_in_changes_between_members_as_percent_of_their_mean_size": 98.8}}}]}